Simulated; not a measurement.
{"formula": "Ba6PoO8", "space_group": "Fm-3m", "property": "Bader charges", "method": {"name": "r²SCAN, with Bader's analysis of the density", "program": "our DFT code", "known_error": "In our tests on over 100 crystals, our DFT code's and VASP's mean charges of an element differed by 0.01 e in the median, and by about 0.3 e at most, in perchlorates, where our DFT code's match a calculation with all the electrons."}, "notes": ["Sites are numbered by element in the order of the structure's list, and are given only where an element's atoms differ by 0.05 e or more.", "A Bader charge is not an oxidation state: in a salt it's usually smaller, and in an alloy it also counts how the atoms share the space.", "Our own script averages the atoms' charges, and gives any maximum of the density on a bond between two like atoms of a non-metal or metalloid to those atoms.", "The values leave out spin–orbit coupling.", "The remaining notes are on the crystal's structure and ground state.", "Nearly all the compounds of Po from which the hull is built are copies of like elements' compounds, so a missing competing phase is likelier than usual."], "caution": "The crystal's structure or ground state is in some doubt; see the notes after the results.", "structure": {"cell": {"a": 10.892}, "sites": [["Ba", "24d", 0, 0.25, 0.25], ["Po", "4a", 0, 0, 0], ["O", "8c", 0.25, 0.25, 0.25], ["O", "24e", 0.2111, 0, 0]], "relaxed_in": "r²SCAN", "starting_structure": "a guess, made by putting other elements into another crystal's structure, with its cell estimated from like compounds, by learned potentials and a fit to DFT's volumes"}, "values": {"mean_charges_e": {"Ba": 1.52, "Po": 2.22, "O": -1.41}, "charges_of_unlike_sites_e": {"O1": -1.48, "O2": -1.39}, "mean_basin_volumes_Å3": {"Ba": 25.8, "Po": 16.5, "O": 18.0}}, "ground_state": {"method": "r²SCAN", "program": "our DFT code", "energy_above_hull_meV_per_atom": 7, "magnetic_order": "none"}, "notes_on_the_results": {"notes": ["The basins leave out 2% of the cell, where the density is under 0.001 electrons per bohr³.", "The remaining notes are on the crystal's structure and ground state.", "Spin–orbit coupling narrows the gap in r²SCAN little, if at all. In our tests on such compounds of Pb, Bi or Po, that gap was typically 20 to 30% narrower than HSE06's, which may itself be too wide."]}, "run_times": {"this_property": ["Our DFT code, r²SCAN single point with Bader charges (15 atoms, 5×5×5 k-mesh): 20 s on 4 vCPUs (Intel Xeon)."]}}